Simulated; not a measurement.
{"material": "P4₃2₁2 Cu₂S(102) on R3m Sb₂TeSe₂(0001)", "family": "junctions of semiconductors and insulators", "design": {"substrate": "Sb2TeSe2", "film": "Cu2S", "fit": 1}, "method": "One abrupt interface between two stoichiometric slabs in vacuum, at 0 K, with the film strained to the substrate. Indices are on the axes of each space group's standard setting. Each crystal was relaxed beforehand in r²SCAN+rVV10 in VASP. The learned potential PET-MAD ranked its faces and endings, and with D3 chose the arrangement, and but for magnetic metals and some other magnets set the film's thinning and inner displacements and each slab's far face, which DFT holds as they are. r²SCAN+rVV10 in our DFT code (PAW, 480 eV, dipole correction) relaxed up to 6 Å on each side of the interface, and the same atoms of each slab alone, for up to three pairs of endings. The values are those of the pair with the highest work of separation less the cost of its two cuts, which is the potential's less what the bare slabs gain in DFT. Band edges are those of the unstrained bulk crystals in HSE06, plus any spin–orbit shift, lined up by the atoms' potentials in each slab's middle, and followed to the interface along any field there. The spin–orbit shifts of Sb₂TeSe₂ are HSE06's own, on that build. They're how far the whole zone's edges move, against the mean potential, when the coupling is turned on. The spin–orbit shifts of Cu₂S are from r²SCAN in VASP. A bare slab's levels follow its field only until a band edge reaches the Fermi level, but the dipole follows it all the way, as the joined cell's levels do.", "check_against_measurements": {"summary": "The valence offsets were compared with published measurements on 103 pairs, whatever face was measured, and the conduction offsets on 40, many of them derived from measured gaps. They were 0.91 and 0.93 eV off (root mean square). Half of the valence offsets were within 0.38 eV, but 19 missed by over 1 eV, and the worst by 3.9 eV. Sorted afterwards, those with a face that is said to be made neutral by a partly filled plane, or with a warning of a field, did no better than predicting no change, and those with a gap of over 6 eV were about 1.2 eV off. The work and the dipole are unchecked. About a fifth of the library was added after this comparison: most of its magnets, ordered alloys and semimetals, every crystal of over 24 atoms, and those with Pr, Nd or a noble gas.", "properties": {"valence offset": {"bar": "missed, with a mean error in a change of 0.92 eV, against a bar of 0.35 and 1.76 for predicting no change", "least_change_taken_as_resolved": "0.95 eV"}, "conduction offset": {"bar": "missed, with a mean error in a change of 0.70 eV, against a bar of 0.35 and 1.42 for predicting no change", "least_change_taken_as_resolved": "0.95 eV"}}}, "known_limit": "Our DFT code often warns that a k-mesh, which is shifted off Γ, lacks the crystal's symmetry. For 107 bulk crystals with that warning, the HSE06 gaps were within 0.1 eV of VASP's. Its effect on the slabs is untested.", "warnings": ["Nothing tests how far the two crystals would react in time, or whether this interface could be grown. Other faces, endings or oxygen contents can give very different values."], "caution": "Some of these results are doubtful; see the notes after them.", "substrate": {"formula": "Sb2TeSe2", "space_group": "R3m", "lattice_lengths_A": [4.113, 4.113, 29.757], "face": "(0001)", "cells_in_the_ending": 1, "outer_planes_before_relaxing": "Te, Sb at 1.8 Å", "on_the_relaxed_bare_face": "each element's outermost atom lies at a depth of 0.0 Å for Te, 1.8 Å for Sb and 3.6 Å for Se", "hse06_gap_eV": 0.33, "r2scan_rvv10_gap_without_spin_orbit_coupling_eV": 0.57, "spin_orbit_coupling_included": true, "bare_ionisation_energy_eV": null, "bare_electron_affinity_eV": null}, "film": {"formula": "Cu2S", "space_group": "P4_32_12", "lattice_lengths_A": [3.968, 3.968, 11.116], "face": "(102)", "cells_in_the_ending": 1, "outer_planes_before_relaxing": "Cu₃, Cu₂S₄ at 1.1 Å, Cu₃ at 2.2 Å", "on_the_relaxed_bare_face": "each element's outermost atom lies at a depth of 0.0 Å for S and 0.0 Å for Cu", "note": "The lattice lengths are the unstrained crystal's, and the bare levels the strained film's.", "hse06_gap_eV": 1.31, "r2scan_rvv10_gap_without_spin_orbit_coupling_eV": 0.51, "spin_orbit_coupling_included": true, "bare_ionisation_energy_eV": 5.41, "bare_electron_affinity_eV": 4.09}, "fit": "1 cell of Cu₂S(102) on 4 of Sb₂TeSe₂(0001), with [010] along [1-210], in 58.6 Å² and 144 atoms; the film is strained by +4.3% and +3.7% in the plane and −5.6% along its normal", "values": {"valence_offset_eV": 0.11, "conduction_offset_eV": 1.1, "work_of_separation_J_per_m2": 0.47, "shortest_distance_across_A": 2.66, "interface_dipole_eV": 0.57, "alignment": "between types I and II, as the two valence edges are nearly level"}, "standard_errors": {"valence_offset_eV": 0.12, "conduction_offset_eV": 0.12, "interface_dipole_eV": 0.12}, "definitions": {"valence_offset_eV": "The film's valence edge less the substrate's.", "conduction_offset_eV": "The film's conduction edge less the substrate's.", "work_of_separation_J_per_m2": "The energy to part the interface into two relaxed slabs, with the film still strained.", "shortest_distance_across_A": "The shortest distance between an atom of the substrate and one of the film.", "interface_dipole_eV": "How far joining raises the film's levels against the substrate's, from where a common vacuum level puts them.", "standard_errors": "Rough allowances for tied endings, a field in a slab, charge in r²SCAN's bands or a semimetal's gap on the k-mesh. They aren't statistical, and leave out the method's own error."}, "search": ["the learned potential PET-MAD, with D3's dispersion, relaxed 32 placings, and has a work of separation of 0.52 J/m² for this one", "Sb₂TeSe₂ ends, before relaxing and in one cell of its face, in Te, Sb at 1.8 Å", "Cu₂S ends, before relaxing and in one cell of its face, in Cu₃, Cu₂S₄ at 1.1 Å, Cu₃ at 2.2 Å", "Cu₂S is chiral, and the search may have laid it in either hand"], "other_endings": [], "bonding": "shortest distance across 2.66 Å (Cu–Te, the film's atom first); contacts within 1.17 times their covalent radii and 0.7 Å of both atoms' shortest: Cu–Te 6.8 per nm² at 2.66–2.79 Å", "structure": {"cell_A": [[4.113, 0.0, 0.0], [0.0, 14.249, 0.0], [0.0, 0.0, 61.44]], "symbols": "Se Sb Se Sb Te Se Sb Se Sb Te Se Sb Se Sb Te Se Sb Se Sb Te Se Sb Se Sb Te Se Sb Se Sb Te Se Sb Se Sb Te Se Sb Se Sb Te Se Sb Se Sb Te Se Sb Se Sb Te Se Sb Se Sb Te Se Sb Se Sb Te Cu Cu Cu S S Cu Cu S S Cu Cu Cu Cu Cu Cu S S Cu Cu S S Cu Cu Cu Cu Cu Cu S S Cu Cu S S Cu Cu Cu Cu Cu Cu S S Cu Cu S S Cu Cu Cu Cu Cu Cu S S Cu Cu S S Cu Cu Cu Cu Cu Cu S S Cu Cu S S Cu Cu Cu Cu Cu Cu S S Cu Cu S S Cu Cu Cu", "substrate_atoms": 60, "positions_from_the_learned_potential_A": [[0.01, 2.37, 6.56], [2.06, 3.56, 8.06], [2.06, 1.19, 9.89], [0.0, 2.37, 11.74], [0.0, 0.0, 13.51], [2.06, 1.19, 16.49], [4.11, 2.37, 18.0], [0.0, 0.0, 19.81], [2.06, 1.19, 21.65], [0.0, 2.37, 23.42], [0.0, 0.0, 26.41], [2.06, 1.19, 27.92], [4.11, 2.39, 29.73], [4.08, 14.24, 31.59], [2.05, 1.17, 33.36], [2.06, 5.94, 6.56], [0.0, 7.12, 8.06], [0.01, 4.75, 9.89], [2.06, 5.94, 11.74], [2.06, 3.56, 13.51], [0.0, 4.75, 16.49], [2.06, 5.94, 18.0], [2.06, 3.56, 19.81], [0.0, 4.75, 21.65], [2.06, 5.94, 23.42], [2.06, 3.56, 26.41], [4.11, 4.75, 27.92], [2.04, 5.92, 29.75], [2.08, 3.58, 31.61], [0.01, 4.76, 33.37], [0.01, 9.5, 6.56], [2.06, 10.69, 8.06], [2.06, 8.31, 9.89], [0.0, 9.5, 11.74], [0.0, 7.12, 13.51], [2.06, 8.31, 16.49], [4.11, 9.5, 18.0], [0.0, 7.12, 19.81], [2.06, 8.31, 21.65], [0.0, 9.5, 23.42], [0.0, 7.12, 26.41], [2.06, 8.31, 27.92], [4.11, 9.5, 29.72], [0.03, 7.11, 31.6], [2.05, 8.31, 33.36], [2.06, 13.06, 6.56], [0.0, 14.25, 8.06], [0.01, 11.88, 9.89], [2.06, 13.06, 11.74], [2.06, 10.69, 13.51], [0.0, 11.87, 16.49], [2.06, 13.06, 18.0], [2.06, 10.69, 19.81], [0.0, 11.87, 21.65], [2.06, 13.06, 23.42], [2.06, 10.69, 26.41], [4.11, 11.87, 27.92], [2.06, 13.06, 29.75], [2.03, 10.69, 31.58], [4.1, 11.88, 33.33], [2.99, 7.65, 54.79], [1.06, 0.56, 54.84], [1.77, 10.52, 54.68], [1.96, 5.75, 54.78], [0.27, 2.56, 54.85], [2.35, 3.5, 54.56], [3.92, 12.92, 53.9], [3.84, 9.62, 54.88], [1.91, 12.81, 54.87], [4.06, 5.65, 53.78], [3.12, 1.28, 53.47], [0.93, 8.36, 53.46], [3.11, 9.79, 52.57], [0.75, 2.88, 52.53], [1.88, 12.16, 52.58], [1.98, 8.05, 51.54], [4.02, 4.72, 51.5], [1.99, 5.2, 52.42], [3.9, 14.04, 51.54], [3.98, 11.72, 51.55], [1.84, 1.0, 51.65], [4.05, 7.87, 50.68], [2.72, 2.99, 50.78], [1.28, 10.14, 50.76], [3.33, 12.28, 49.44], [0.66, 5.16, 49.42], [1.99, 0.31, 49.52], [2.01, 10.57, 48.63], [4.02, 7.12, 48.51], [1.99, 8.22, 48.59], [4.05, 2.34, 48.56], [4.06, 14.25, 48.52], [1.96, 3.45, 48.64], [4.05, 10.27, 47.63], [2.72, 5.4, 47.73], [1.28, 12.54, 47.71], [3.33, 0.43, 46.39], [0.66, 7.57, 46.37], [1.99, 2.71, 46.47], [2.01, 12.97, 45.59], [4.02, 9.52, 45.47], [1.99, 10.63, 45.55], [4.05, 4.74, 45.51], [4.06, 2.4, 45.47], [1.96, 5.85, 45.59], [4.05, 12.68, 44.58], [2.72, 7.8, 44.68], [1.28, 0.7, 44.66], [3.33, 2.84, 43.34], [0.66, 9.98, 43.33], [1.99, 5.12, 43.42], [2.01, 1.13, 42.54], [4.02, 11.93, 42.42], [1.99, 13.03, 42.5], [4.05, 7.15, 42.46], [4.06, 4.81, 42.42], [1.96, 8.26, 42.55], [4.05, 0.83, 41.53], [2.72, 10.21, 41.64], [1.28, 3.1, 41.62], [3.33, 5.24, 40.3], [0.66, 12.38, 40.28], [1.99, 7.52, 40.37], [2.01, 3.59, 39.51], [3.89, 0.06, 39.38], [1.83, 1.16, 39.64], [3.96, 9.75, 38.92], [4.05, 7.3, 39.47], [1.88, 10.63, 39.56], [4.07, 3.44, 38.5], [2.7, 12.48, 38.58], [1.25, 5.65, 38.61], [3.24, 7.63, 37.36], [0.84, 0.33, 37.35], [1.95, 9.91, 37.33], [2.03, 5.87, 36.47], [0.02, 2.47, 36.32], [2.07, 2.53, 37.33], [0.05, 11.99, 36.13], [4.04, 9.61, 36.35], [2.09, 12.91, 36.41], [4.07, 4.93, 36.21], [2.89, 0.66, 35.84], [1.21, 7.85, 35.85]], "relaxed_positions_A": [[0.01, 2.37, 6.56], [2.06, 3.56, 8.06], [2.06, 1.19, 9.89], [0.0, 2.37, 11.74], [0.0, 0.0, 13.51], [2.06, 1.19, 16.49], [4.11, 2.37, 18.0], [0.0, 0.0, 19.81], [2.06, 1.19, 21.65], [0.0, 2.37, 23.42], [0.0, 0.0, 26.41], [2.06, 1.19, 27.92], [4.11, 2.39, 29.75], [4.08, 14.24, 31.59], [2.05, 1.19, 33.37], [2.06, 5.94, 6.56], [0.0, 7.12, 8.06], [0.01, 4.75, 9.89], [2.06, 5.94, 11.74], [2.06, 3.56, 13.51], [0.0, 4.75, 16.49], [2.06, 5.94, 18.0], [2.06, 3.56, 19.81], [0.0, 4.75, 21.65], [2.06, 5.94, 23.42], [2.06, 3.56, 26.41], [4.11, 4.75, 27.92], [2.05, 5.93, 29.77], [2.07, 3.59, 31.57], [0.01, 4.76, 33.38], [0.01, 9.5, 6.56], [2.06, 10.69, 8.06], [2.06, 8.31, 9.89], [0.0, 9.5, 11.74], [0.0, 7.12, 13.51], [2.06, 8.31, 16.49], [4.11, 9.5, 18.0], [0.0, 7.12, 19.81], [2.06, 8.31, 21.65], [0.0, 9.5, 23.42], [0.0, 7.12, 26.41], [2.06, 8.31, 27.92], [4.12, 9.5, 29.74], [0.03, 7.12, 31.61], [2.06, 8.33, 33.38], [2.06, 13.06, 6.56], [0.0, 14.25, 8.06], [0.01, 11.88, 9.89], [2.06, 13.06, 11.74], [2.06, 10.69, 13.51], [0.0, 11.87, 16.49], [2.06, 13.06, 18.0], [2.06, 10.69, 19.81], [0.0, 11.87, 21.65], [2.06, 13.06, 23.42], [2.06, 10.69, 26.41], [4.11, 11.87, 27.92], [2.06, 13.06, 29.76], [2.05, 10.7, 31.55], [4.11, 11.87, 33.35], [2.98, 7.66, 54.83], [1.06, 0.56, 54.87], [1.77, 10.53, 54.71], [1.96, 5.76, 54.82], [0.27, 2.56, 54.88], [2.35, 3.51, 54.59], [3.92, 12.92, 53.93], [3.84, 9.63, 54.91], [1.91, 12.82, 54.9], [4.05, 5.66, 53.81], [3.12, 1.28, 53.5], [0.93, 8.37, 53.49], [3.11, 9.8, 52.6], [0.75, 2.89, 52.57], [1.88, 12.16, 52.61], [1.98, 8.05, 51.57], [4.02, 4.73, 51.53], [1.98, 5.21, 52.45], [3.89, 14.05, 51.58], [3.98, 11.73, 51.59], [1.84, 1.01, 51.68], [4.05, 7.87, 50.71], [2.72, 2.99, 50.81], [1.28, 10.14, 50.79], [3.33, 12.28, 49.47], [0.66, 5.17, 49.46], [1.99, 0.31, 49.55], [2.0, 10.57, 48.67], [4.02, 7.12, 48.55], [1.99, 8.23, 48.63], [4.05, 2.34, 48.59], [4.06, 14.25, 48.55], [1.96, 3.45, 48.67], [4.05, 10.28, 47.66], [2.72, 5.4, 47.76], [1.28, 12.55, 47.74], [3.33, 0.44, 46.42], [0.66, 7.58, 46.41], [1.99, 2.72, 46.5], [2.0, 12.98, 45.62], [4.02, 9.53, 45.5], [1.99, 10.63, 45.58], [4.05, 4.75, 45.54], [4.06, 2.41, 45.5], [1.96, 5.86, 45.63], [4.05, 12.68, 44.61], [2.72, 7.81, 44.72], [1.28, 0.7, 44.7], [3.33, 2.84, 43.38], [0.66, 9.98, 43.36], [1.99, 5.12, 43.45], [2.0, 1.13, 42.57], [4.02, 11.93, 42.45], [1.99, 13.04, 42.53], [4.05, 7.15, 42.5], [4.06, 4.81, 42.45], [1.96, 8.26, 42.58], [4.05, 0.84, 41.57], [2.72, 10.21, 41.67], [1.28, 3.11, 41.65], [3.33, 5.25, 40.33], [0.66, 12.39, 40.31], [1.99, 7.53, 40.41], [1.99, 3.58, 39.53], [3.9, 0.06, 39.4], [1.85, 1.13, 39.66], [3.96, 9.78, 38.92], [4.05, 7.3, 39.49], [1.89, 10.64, 39.58], [4.06, 3.44, 38.5], [2.7, 12.48, 38.59], [1.25, 5.64, 38.65], [3.25, 7.64, 37.37], [0.83, 0.33, 37.36], [1.96, 9.89, 37.33], [2.04, 5.87, 36.5], [0.02, 2.47, 36.33], [2.06, 2.53, 37.32], [0.04, 12.02, 36.11], [4.05, 9.62, 36.34], [2.09, 12.92, 36.43], [4.08, 4.98, 36.17], [2.88, 0.65, 35.84], [1.22, 7.84, 35.86]], "largest_force_eV_per_A": 0.015}, "notes_on_the_results": {"warnings": ["The slab of Sb₂TeSe₂ carries a field, by which its levels are put 0.77 eV lower at the interface than in its middle. The values are less sure for that.", "In the slab of Sb₂TeSe₂, the elements' potentials have shifted from the bulk's by amounts that differ by 0.32 eV, and their mean places its edges.", "Spin–orbit coupling may close or invert Sb₂TeSe₂'s gap, so its edges may be out by a few tenths of an eV.", "The joined cell has rearranged, moving an atom of Cu in Cu₂S by 1.4 Å, and another search could end elsewhere.", "Alone, the slab of Cu₂S has rearranged, moving an atom of Cu by 1.4 Å, much as in the joined cell. Its bare levels are that slab's, and the work is measured against it.", "The comparison with measurements had no search of the whole zone, and took every spin–orbit shift from r²SCAN, so it doesn't test how the edges of Sb₂TeSe₂ are found here."], "why_null": "Values of bare_ionisation_energy_eV and bare_electron_affinity_eV that aren't known to be sound are left out."}, "run_times": ["structure search with the learned potential PET-MAD and D3 (144 atoms): 331 s on 16 vCPUs (AMD EPYC).", "r²SCAN+rVV10 potentials and edges of a bulk crystal in our DFT code, 2 runs (5 to 12 atoms): 6 to 11 s each on 16 vCPUs (AMD EPYC, Intel Xeon).", "HSE06 band edges of a bulk crystal in our DFT code, 2 runs (5 to 12 atoms): 13 to 21 s each on 16 vCPUs (AMD EPYC, Intel Xeon).", "r²SCAN+rVV10 relaxation of a slab in our DFT code, 3 runs (60 to 144 atoms): 107 to 574 s each on 16 vCPUs (Intel Xeon).", "r²SCAN+rVV10 single point of a slab in our DFT code, 3 runs (60 to 144 atoms): 90 to 615 s each on 16 vCPUs (Intel Xeon).", "HSE06 band edges of Sb₂TeSe₂, at listed points and over the zone, in our DFT code (5 atoms): 22 s on 16 vCPUs (Intel Xeon).", "HSE06 band edges of Sb₂TeSe₂ over the zone, without and with spin–orbit coupling, each started from r²SCAN, in our DFT code (5 atoms): 251 s on 16 vCPUs (Intel Xeon).", "HSE06 band edges of Cu₂S, at listed points and over the zone, in our DFT code (12 atoms): 15 s on 16 vCPUs (AMD EPYC)."]}